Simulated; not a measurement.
{"formula": "Nb10Sn7", "space_group": "P-31m", "property": "Bader charges", "method": {"name": "r²SCAN, with Bader's analysis of the density", "program": "our DFT code", "known_error": "In our tests on over 100 crystals, our DFT code's and VASP's mean charges of an element differed by 0.01 e in the median, and by about 0.3 e at most, in perchlorates, where our DFT code's match a calculation with all the electrons."}, "notes": ["Sites are numbered by element in the order of the structure's list, and are given only where an element's atoms differ by 0.05 e or more.", "A Bader charge is not an oxidation state: in a salt it's usually smaller, and in an alloy it also counts how the atoms share the space.", "Our own script averages the atoms' charges, and gives any maximum of the density on a bond between two like atoms of a non-metal or metalloid to those atoms.", "Electrons between the atoms, as in an electride, count as an atom's unless the density has a maximum there.", "The values leave out spin–orbit coupling."], "structure": {"cell": {"a": 8.264, "c": 5.643}, "sites": [["Nb", "2c", "1/3", "2/3", 0], ["Nb", "2d", "1/3", "2/3", 0.5], ["Nb", "6k", 0.2631, 0, 0.29], ["Sn", "1a", 0, 0, 0], ["Sn", "6k", 0.3901, 0, 0.7641]], "relaxed_in": "r²SCAN", "starting_structure": "a guess, made by putting other elements into another crystal's structure, and relaxing or resizing it with learned potentials"}, "values": {"mean_charges_e": {"Nb": 0.64, "Sn": -0.92}, "charges_of_unlike_sites_e": {"Nb1": 0.59, "Nb2": 0.62, "Nb3": 0.67, "Sn1": -0.85, "Sn2": -0.93}, "mean_basin_volumes_Å3": {"Nb": 17.3, "Sn": 23.0}}, "ground_state": {"method": "r²SCAN", "program": "our DFT code", "energy_above_hull_meV_per_atom": 70, "magnetic_order": "none"}, "run_times": {"this_property": ["Our DFT code, r²SCAN single point with Bader charges (17 atoms, 324 k-points): 10 s on 16 vCPUs (AMD EPYC)."]}}